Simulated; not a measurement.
{"series": "Wet etching by HF₂⁻ with NH₄⁺, with 3 further water molecules: Ge–SiH₃, with OH or SiH₃ on the centre", "what_changes": "the number of SiH₃ groups on the centre", "about": "These values are gathered from the members' own records, and the series may have further members that aren't given here. A pair of members is compared in the methods that have both. The methods disagree on it if two put it in opposite orders, each by more than any stated margin, and it's otherwise too close to tell if one is within that margin. Signs are counted likewise. A percentage is null where the mean size is within the margin. Agreement between methods doesn't show that they're right.", "quantities": [{"quantity": "the free-energy barrier at 25 °C, in kJ/mol, as the largest rise from the separate reactants, their complex or an intermediate", "methods_and_checks": ["Each cluster is a free molecule, whose name gives the bond that breaks after a dash, or as atoms 1 and 2 of its SMILES, and one step's rate isn't a film's etch rate. The functionals' values are def2-TZVPD single points by PySCF 2.15.1, in SMD water unless another continuum is named, on B3LYP-D4's structures, which a learned potential proposed, and with B3LYP-D4's vibrations. Any CCSD(T) is Psi4 1.11's DLPNO, with MP2's correction to the basis limit and ωB97M-V's solvation. The separate reactants are the cluster alone, and the etchant with its waters, each at 1 mol/L but for water, which is pure. Every method's barrier is along the path whose top is the lowest found by ωB97M-V, though it may start from a minimum beside that path, and every method's highest free energy is on that same path, which needn't be the lowest by the other methods. These calculations missed their check against measurements. ωB97M-V's barriers are 13 kJ/mol (17%) off on average for molecules in water, and order 49 of 53 clearly different pairs rightly, but its differences are about as far off as the measured ones are large. Against films' etch rates it's 27 kJ/mol (30%) off for Si, Ge and their compounds, and 44 (54%) too low for metals' oxides. It orders only 24 of 35 clear pairs of films rightly, and wrongly makes nitride faster than silica in dilute HF, and Ge slower than Si in H₂O₂.", "The etchant's parts start together, and the cost of bringing them together from a dilute bath is left out."], "members": [{"member": "Ge(OH)₃–SiH₃", "note": "Associative. Its zero leaves out the coming together of HF₂⁻ and NH₄⁺ from a dilute bath, whose free energy is +11 kJ/mol by ωB97M-V at 1 mol/L, from three waters round each. Its record lists a doubt.", "ωB97M-V": 162.2, "PBE0-D3(BJ)": 155.1, "r²SCAN-D4": 147.9, "LC-ωPBE-D3(BJ)": 175.9, "ωB97M-V in C-PCM": 166.7}, {"member": "Ge(SiH₃)(OH)₂–SiH₃", "note": "Associative. Its zero leaves out the coming together of HF₂⁻ and NH₄⁺ from a dilute bath, whose free energy is +11 kJ/mol by ωB97M-V at 1 mol/L, from three waters round each.", "ωB97M-V": 135.1, "PBE0-D3(BJ)": 130.0, "r²SCAN-D4": 127.8, "LC-ωPBE-D3(BJ)": 148.1, "ωB97M-V in C-PCM": 133.1}, {"member": "Ge(SiH₃)₂(OH)–SiH₃", "note": "Direct. Its zero leaves out the coming together of HF₂⁻ and NH₄⁺ from a dilute bath, whose free energy is +11 kJ/mol by ωB97M-V at 1 mol/L, from three waters round each.", "ωB97M-V": 154.7, "PBE0-D3(BJ)": 154.2, "r²SCAN-D4": 151.9, "LC-ωPBE-D3(BJ)": 170.8, "ωB97M-V in C-PCM": 156.9}, {"member": "Ge(SiH₃)₃–SiH₃", "note": "Direct. Its zero leaves out the coming together of HF₂⁻ and NH₄⁺ from a dilute bath, whose free energy is +11 kJ/mol by ωB97M-V at 1 mol/L, from three waters round each.", "ωB97M-V": 183.2, "PBE0-D3(BJ)": 191.2, "r²SCAN-D4": 182.4, "LC-ωPBE-D3(BJ)": 196.4, "ωB97M-V in C-PCM": 191.5}], "agreement": {"margin": 4.0, "all methods": {"on_each_member's_sign": {"agree": 4, "disagree": 0}, "on_each_pair's_order": {"agree": 5, "disagree": 0, "too_close_to_tell": 1}}, "PBE0-D3(BJ) against ωB97M-V": {"on_each_member's_sign": {"agree": 4, "disagree": 0}, "on_each_pair's_order": {"agree": 5, "disagree": 0, "too_close_to_tell": 1}, "mean_difference": -1.17, "mean_absolute_difference_as_percent_of_the_mean_size": 3.3, "mean_absolute_difference_in_changes_between_members_as_percent_of_their_mean_size": 32.9}, "r²SCAN-D4 against ωB97M-V": {"on_each_member's_sign": {"agree": 4, "disagree": 0}, "on_each_pair's_order": {"agree": 5, "disagree": 0, "too_close_to_tell": 1}, "mean_difference": -6.3, "mean_absolute_difference_as_percent_of_the_mean_size": 4.0, "mean_absolute_difference_in_changes_between_members_as_percent_of_their_mean_size": 29.6}, "LC-ωPBE-D3(BJ) against ωB97M-V": {"on_each_member's_sign": {"agree": 4, "disagree": 0}, "on_each_pair's_order": {"agree": 6, "disagree": 0}, "mean_difference": 14.0, "mean_absolute_difference_as_percent_of_the_mean_size": 8.8, "mean_absolute_difference_in_changes_between_members_as_percent_of_their_mean_size": 6.5}, "ωB97M-V in C-PCM against ωB97M-V": {"on_each_member's_sign": {"agree": 4, "disagree": 0}, "on_each_pair's_order": {"agree": 6, "disagree": 0}, "mean_difference": 3.25, "mean_absolute_difference_as_percent_of_the_mean_size": 2.7, "mean_absolute_difference_in_changes_between_members_as_percent_of_their_mean_size": 21.9}}}, {"quantity": "the path's highest free energy above the separate reactants at 25 °C, in kJ/mol", "methods_and_checks": ["Each cluster is a free molecule, whose name gives the bond that breaks after a dash, or as atoms 1 and 2 of its SMILES, and one step's rate isn't a film's etch rate. The functionals' values are def2-TZVPD single points by PySCF 2.15.1, in SMD water unless another continuum is named, on B3LYP-D4's structures, which a learned potential proposed, and with B3LYP-D4's vibrations. Any CCSD(T) is Psi4 1.11's DLPNO, with MP2's correction to the basis limit and ωB97M-V's solvation. The separate reactants are the cluster alone, and the etchant with its waters, each at 1 mol/L but for water, which is pure. Every method's barrier is along the path whose top is the lowest found by ωB97M-V, though it may start from a minimum beside that path, and every method's highest free energy is on that same path, which needn't be the lowest by the other methods. These calculations missed their check against measurements. ωB97M-V's barriers are 13 kJ/mol (17%) off on average for molecules in water, and order 49 of 53 clearly different pairs rightly, but its differences are about as far off as the measured ones are large. Against films' etch rates it's 27 kJ/mol (30%) off for Si, Ge and their compounds, and 44 (54%) too low for metals' oxides. It orders only 24 of 35 clear pairs of films rightly, and wrongly makes nitride faster than silica in dilute HF, and Ge slower than Si in H₂O₂.", "The etchant's parts start together, and the cost of bringing them together from a dilute bath is left out."], "members": [{"member": "Ge(OH)₃–SiH₃", "ωB97M-V": 162.2, "PBE0-D3(BJ)": 155.1, "r²SCAN-D4": 147.9, "LC-ωPBE-D3(BJ)": 175.9, "ωB97M-V in C-PCM": 166.7}, {"member": "Ge(SiH₃)(OH)₂–SiH₃", "ωB97M-V": 135.1, "PBE0-D3(BJ)": 130.0, "r²SCAN-D4": 127.8, "LC-ωPBE-D3(BJ)": 148.1, "ωB97M-V in C-PCM": 133.1}, {"member": "Ge(SiH₃)₂(OH)–SiH₃", "ωB97M-V": 154.7, "PBE0-D3(BJ)": 154.2, "r²SCAN-D4": 151.9, "LC-ωPBE-D3(BJ)": 170.8, "ωB97M-V in C-PCM": 156.9}, {"member": "Ge(SiH₃)₃–SiH₃", "ωB97M-V": 183.2, "PBE0-D3(BJ)": 191.2, "r²SCAN-D4": 182.4, "LC-ωPBE-D3(BJ)": 196.4, "ωB97M-V in C-PCM": 191.5}], "agreement": {"margin": 4.0, "all methods": {"on_each_member's_sign": {"agree": 4, "disagree": 0}, "on_each_pair's_order": {"agree": 5, "disagree": 0, "too_close_to_tell": 1}}, "PBE0-D3(BJ) against ωB97M-V": {"on_each_member's_sign": {"agree": 4, "disagree": 0}, "on_each_pair's_order": {"agree": 5, "disagree": 0, "too_close_to_tell": 1}, "mean_difference": -1.17, "mean_absolute_difference_as_percent_of_the_mean_size": 3.3, "mean_absolute_difference_in_changes_between_members_as_percent_of_their_mean_size": 32.9}, "r²SCAN-D4 against ωB97M-V": {"on_each_member's_sign": {"agree": 4, "disagree": 0}, "on_each_pair's_order": {"agree": 5, "disagree": 0, "too_close_to_tell": 1}, "mean_difference": -6.3, "mean_absolute_difference_as_percent_of_the_mean_size": 4.0, "mean_absolute_difference_in_changes_between_members_as_percent_of_their_mean_size": 29.6}, "LC-ωPBE-D3(BJ) against ωB97M-V": {"on_each_member's_sign": {"agree": 4, "disagree": 0}, "on_each_pair's_order": {"agree": 6, "disagree": 0}, "mean_difference": 14.0, "mean_absolute_difference_as_percent_of_the_mean_size": 8.8, "mean_absolute_difference_in_changes_between_members_as_percent_of_their_mean_size": 6.5}, "ωB97M-V in C-PCM against ωB97M-V": {"on_each_member's_sign": {"agree": 4, "disagree": 0}, "on_each_pair's_order": {"agree": 6, "disagree": 0}, "mean_difference": 3.25, "mean_absolute_difference_as_percent_of_the_mean_size": 2.7, "mean_absolute_difference_in_changes_between_members_as_percent_of_their_mean_size": 21.9}}}]}